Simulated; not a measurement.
{"series": "Wet etching by H₃O⁺ (hydrolysis), with 2 further water molecules: M(OH)₂(H₂O)–AsH₂", "what_changes": "the element M", "about": "These values are gathered from the members' own records, and the series may have further members that aren't given here. A pair of members is compared in the methods that have both. The methods disagree on it if two put it in opposite orders, each by more than any stated margin, and it's otherwise too close to tell if one is within that margin. Signs are counted likewise. A percentage is null where the mean size is within the margin. Agreement between methods doesn't show that they're right.", "quantities": [{"quantity": "the free-energy barrier at 25 °C, in kJ/mol, as the largest rise from the separate reactants, their complex or an intermediate", "methods_and_checks": ["Each cluster is a free molecule, whose name gives the bond that breaks after a dash, or as atoms 1 and 2 of its SMILES, and one step's rate isn't a film's etch rate. The functionals' values are def2-TZVPD single points by PySCF 2.15.1, in SMD water unless another continuum is named, on B3LYP-D4's structures, which a learned potential proposed, and with B3LYP-D4's vibrations. Any CCSD(T) is Psi4 1.11's DLPNO, with MP2's correction to the basis limit and ωB97M-V's solvation. The separate reactants are the cluster alone, and the etchant with its waters, each at 1 mol/L but for water, which is pure. Every method's barrier is along the path whose top is the lowest found by ωB97M-V, though it may start from a minimum beside that path, and every method's highest free energy is on that same path, which needn't be the lowest by the other methods. These calculations missed their check against measurements. ωB97M-V's barriers are 13 kJ/mol (17%) off on average for molecules in water, and order 49 of 53 clearly different pairs rightly, but its differences are about as far off as the measured ones are large. Against films' etch rates it's 27 kJ/mol (30%) off for Si, Ge and their compounds, and 44 (54%) too low for metals' oxides. It orders only 24 of 35 clear pairs of films rightly, and wrongly makes nitride faster than silica in dilute HF, and Ge slower than Si in H₂O₂.", "A metal starts with at most four neighbours here, fewer than it has in many solids, and so may react far more easily than its film. Its levels include its uptake of water, which is taken to be fast, so they aren't like for like with a nonmetal's. It can take up only the case's own few waters, which it shares with any second metal, so it may still have too few.", "Water's own path also runs in such a bath, so a barrier above water's doesn't mean that this etchant slows the step."], "members": [{"member": "Ga(OH)₂(H₂O)–AsH₂", "note": "Hydrolysis.", "ωB97M-V": 72.6, "PBE0-D3(BJ)": 62.4, "r²SCAN-D4": 59.8, "LC-ωPBE-D3(BJ)": 56.4, "ωB97M-V in C-PCM": 87.1}, {"member": "In(OH)₂(H₂O)–AsH₂", "note": "Hydrolysis.", "ωB97M-V": 104.5, "PBE0-D3(BJ)": 86.5, "r²SCAN-D4": 90.9, "LC-ωPBE-D3(BJ)": 81.9, "ωB97M-V in C-PCM": 124.3}], "agreement": {"margin": 4.0, "all methods": {"on_each_member's_sign": {"agree": 2, "disagree": 0}, "on_each_pair's_order": {"agree": 1, "disagree": 0}}, "PBE0-D3(BJ) against ωB97M-V": {"on_each_member's_sign": {"agree": 2, "disagree": 0}, "on_each_pair's_order": {"agree": 1, "disagree": 0}, "mean_difference": -14.1, "mean_absolute_difference_as_percent_of_the_mean_size": 15.9, "mean_absolute_difference_in_changes_between_members_as_percent_of_their_mean_size": 24.5}, "r²SCAN-D4 against ωB97M-V": {"on_each_member's_sign": {"agree": 2, "disagree": 0}, "on_each_pair's_order": {"agree": 1, "disagree": 0}, "mean_difference": -13.2, "mean_absolute_difference_as_percent_of_the_mean_size": 14.9, "mean_absolute_difference_in_changes_between_members_as_percent_of_their_mean_size": 2.5}, "LC-ωPBE-D3(BJ) against ωB97M-V": {"on_each_member's_sign": {"agree": 2, "disagree": 0}, "on_each_pair's_order": {"agree": 1, "disagree": 0}, "mean_difference": -19.4, "mean_absolute_difference_as_percent_of_the_mean_size": 21.9, "mean_absolute_difference_in_changes_between_members_as_percent_of_their_mean_size": 20.1}, "ωB97M-V in C-PCM against ωB97M-V": {"on_each_member's_sign": {"agree": 2, "disagree": 0}, "on_each_pair's_order": {"agree": 1, "disagree": 0}, "mean_difference": 17.1, "mean_absolute_difference_as_percent_of_the_mean_size": 19.4, "mean_absolute_difference_in_changes_between_members_as_percent_of_their_mean_size": 16.6}}}, {"quantity": "the path's highest free energy above the separate reactants at 25 °C, in kJ/mol", "methods_and_checks": ["Each cluster is a free molecule, whose name gives the bond that breaks after a dash, or as atoms 1 and 2 of its SMILES, and one step's rate isn't a film's etch rate. The functionals' values are def2-TZVPD single points by PySCF 2.15.1, in SMD water unless another continuum is named, on B3LYP-D4's structures, which a learned potential proposed, and with B3LYP-D4's vibrations. Any CCSD(T) is Psi4 1.11's DLPNO, with MP2's correction to the basis limit and ωB97M-V's solvation. The separate reactants are the cluster alone, and the etchant with its waters, each at 1 mol/L but for water, which is pure. Every method's barrier is along the path whose top is the lowest found by ωB97M-V, though it may start from a minimum beside that path, and every method's highest free energy is on that same path, which needn't be the lowest by the other methods. These calculations missed their check against measurements. ωB97M-V's barriers are 13 kJ/mol (17%) off on average for molecules in water, and order 49 of 53 clearly different pairs rightly, but its differences are about as far off as the measured ones are large. Against films' etch rates it's 27 kJ/mol (30%) off for Si, Ge and their compounds, and 44 (54%) too low for metals' oxides. It orders only 24 of 35 clear pairs of films rightly, and wrongly makes nitride faster than silica in dilute HF, and Ge slower than Si in H₂O₂.", "A metal starts with at most four neighbours here, fewer than it has in many solids, and so may react far more easily than its film. Its levels include its uptake of water, which is taken to be fast, so they aren't like for like with a nonmetal's. It can take up only the case's own few waters, which it shares with any second metal, so it may still have too few.", "Water's own path also runs in such a bath, so a barrier above water's doesn't mean that this etchant slows the step."], "members": [{"member": "Ga(OH)₂(H₂O)–AsH₂", "ωB97M-V": 49.9, "PBE0-D3(BJ)": 33.1, "r²SCAN-D4": 33.4, "LC-ωPBE-D3(BJ)": 36.1, "ωB97M-V in C-PCM": 52.9}, {"member": "In(OH)₂(H₂O)–AsH₂", "ωB97M-V": 52.2, "PBE0-D3(BJ)": 36.3, "r²SCAN-D4": 38.0, "LC-ωPBE-D3(BJ)": 35.8, "ωB97M-V in C-PCM": 57.6}], "agreement": {"margin": 4.0, "all methods": {"on_each_member's_sign": {"agree": 2, "disagree": 0}, "on_each_pair's_order": {"agree": 0, "disagree": 0, "too_close_to_tell": 1}}, "PBE0-D3(BJ) against ωB97M-V": {"on_each_member's_sign": {"agree": 2, "disagree": 0}, "on_each_pair's_order": {"agree": 0, "disagree": 0, "too_close_to_tell": 1}, "mean_difference": -16.4, "mean_absolute_difference_as_percent_of_the_mean_size": 32.0, "mean_absolute_difference_in_changes_between_members_as_percent_of_their_mean_size": null}, "r²SCAN-D4 against ωB97M-V": {"on_each_member's_sign": {"agree": 2, "disagree": 0}, "on_each_pair's_order": {"agree": 0, "disagree": 0, "too_close_to_tell": 1}, "mean_difference": -15.4, "mean_absolute_difference_as_percent_of_the_mean_size": 30.1, "mean_absolute_difference_in_changes_between_members_as_percent_of_their_mean_size": null}, "LC-ωPBE-D3(BJ) against ωB97M-V": {"on_each_member's_sign": {"agree": 2, "disagree": 0}, "on_each_pair's_order": {"agree": 0, "disagree": 0, "too_close_to_tell": 1}, "mean_difference": -15.1, "mean_absolute_difference_as_percent_of_the_mean_size": 29.6, "mean_absolute_difference_in_changes_between_members_as_percent_of_their_mean_size": null}, "ωB97M-V in C-PCM against ωB97M-V": {"on_each_member's_sign": {"agree": 2, "disagree": 0}, "on_each_pair's_order": {"agree": 0, "disagree": 0, "too_close_to_tell": 1}, "mean_difference": 4.2, "mean_absolute_difference_as_percent_of_the_mean_size": 8.2, "mean_absolute_difference_in_changes_between_members_as_percent_of_their_mean_size": null}}}]}